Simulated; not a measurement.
{"formula": "Ba11P10", "space_group": "I4/mmm", "property": "Bader charges", "method": {"name": "r²SCAN+rVV10, with Bader's analysis of the density", "program": "our DFT code", "known_error": "In our tests on over 100 crystals, our DFT code's and VASP's mean charges of an element differed by 0.01 e in the median, and by about 0.3 e at most, in perchlorates, where our DFT code's match a calculation with all the electrons."}, "notes": ["Sites are numbered by element in the order of the structure's list, and are given only where an element's atoms differ by 0.05 e or more.", "A Bader charge is not an oxidation state: in a salt it's usually smaller, and in an alloy it also counts how the atoms share the space.", "Our own script averages the atoms' charges, and gives any maximum of the density on a bond between two like atoms of a non-metal or metalloid to those atoms.", "Electrons between the atoms, as in an electride, count as an atom's unless the density has a maximum there."], "caution": "The crystal's structure or ground state is in some doubt; see the notes after the results.", "structure": {"cell": {"a": 12.021, "c": 17.903}, "sites": [["Ba", "4e", 0, 0, 0.3391], ["Ba", "8h", 0.1629, 0.1629, 0], ["Ba", "16n", 0, 0.255, 0.1879], ["Ba", "16n", 0, 0.3223, 0.3972], ["P", "4d", 0, 0.5, 0.25], ["P", "4e", 0, 0, 0.1191], ["P", "8h", 0.4038, 0.4038, 0], ["P", "8i", 0.3573, 0, 0], ["P", "16m", 0.2162, 0.2162, 0.3047]], "relaxed_in": "r²SCAN+rVV10", "starting_structure": "a guess, made by putting other elements into another crystal's structure, and relaxing or resizing it with learned potentials"}, "values": {"mean_charges_e": {"Ba": 1.27, "P": -1.39}, "charges_of_unlike_sites_e": {"P1": -1.78, "P2": -1.9, "P3": -0.77, "P4": -1.77, "P5": -1.3}, "mean_basin_volumes_Å3": {"Ba": 28.1, "P": 33.8}}, "ground_state": {"method": "r²SCAN+rVV10", "program": "our DFT code", "energy_above_hull_meV_per_atom": 62, "magnetic_order": "none"}, "notes_on_the_results": {"notes": ["The remaining notes are on the crystal's structure and ground state.", "Another structure of this formula, one built by analogy with a form of Ba₁₁Sb₁₀, in space group Immm, lies 45 meV per atom below the crystal.", "The ground state's Fermi level lies about 0.2 eV below a gap of about 0.5 eV, with 4 holes between them for every 42 atoms."]}, "run_times": {"this_property": ["Our DFT code, r²SCAN+rVV10 single point with Bader charges (42 atoms, 75 k-points): 51 s on 16 vCPUs (Intel Xeon)."]}}